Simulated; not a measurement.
{"formula": "La2WO4(TeO3)2", "space_group": "C2/c", "property": "elastic stiffness", "method": {"name": "r²SCAN, from the stresses under strains of about 1% with the atoms relaxed, at 0 K", "program": "dft", "known_error": "In our tests of r²SCAN on semiconductors and insulators without moments, the bulk modulus was typically 6% from the measured one (167 crystals), and the shear modulus 4%, mostly too high (57)."}, "notes": ["The constants are the independent ones, in Voigt's notation, with x along a and y in the plane of a and b.", "The first three moduli are a polycrystal's, as Hill's means of Reuss's and Voigt's bounds, and they give the sound speeds and the Debye temperature. The hydrostatic bulk modulus is a single crystal's, in the limit of zero pressure. The minimum conductivity is Cahill's estimate of what vibrations alone would carry in the same solid fully disordered, at high temperature, and isn't the crystal's.", "An elastically stable crystal can still have unstable vibrations.", "The values leave out spin–orbit coupling.", "The remaining notes are on the crystal's structure and ground state.", "In a wide-gap oxide of Ti, V, Nb, Ta, Mo or W, the gap in r²SCAN is typically 0 to 15% below the measured edge of absorption, by our tests."], "structure": {"cell": {"a": 12.968, "b": 5.578, "c": 12.238, "beta": 90.01}, "sites": [["La", "8f", 0.0969, 0.2417, 0.4434], ["W", "4e", 0, 0.7093, 0.25], ["Te", "8f", 0.1922, 0.2522, 0.1436], ["O", "8f", 0.0091, 0.3975, 0.6072], ["O", "8f", 0.0831, 0.1236, 0.0608], ["O", "8f", 0.1037, 0.0848, 0.7732], ["O", "8f", 0.1224, 0.4112, 0.2583], ["O", "8f", 0.2228, 0.4761, 0.5548]], "relaxed_in": "r²SCAN", "starting_structure": "a guess, made by putting other elements into another crystal's structure, and relaxing or resizing it with learned potentials"}, "values": {"bulk_modulus_GPa": 84.9, "shear_modulus_GPa": 39.5, "young_modulus_GPa": 103, "poisson_ratio": 0.3, "elastically_stable": true, "elastic_constants_GPa": {"C11": 109, "C12": 49.5, "C13": 65.7, "C22": 127, "C23": 75.1, "C33": 185, "C44": 49.5, "C55": 35.9, "C66": 42.3, "C15": 6.6, "C25": 8.5, "C35": -8.6, "C46": 7.4}, "density_g_per_cm3": 6.58, "hydrostatic_bulk_modulus_GPa": 80.8, "bulk_modulus_bounds_GPa": [80.8, 89.1], "shear_modulus_bounds_GPa": [38.0, 40.9], "universal_anisotropy_index": 0.48, "bulk_over_shear_modulus": 2.15, "young_moduli_along_x_y_z_GPa": [78.9, 87.9, 120], "linear_compressibilities_along_x_y_z_per_TPa": [6.46, 4.89, 1.03], "longitudinal_sound_speed_km_per_s": 4.57, "transverse_sound_speed_km_per_s": 2.45, "mean_sound_speed_km_per_s": 2.74, "debye_temperature_K": 332, "minimum_lattice_thermal_conductivity_W_per_m_K": 0.88}, "ground_state": {"method": "r²SCAN", "program": "dft", "energy_above_hull_meV_per_atom": 0, "magnetic_order": "none"}, "run_times": {"this_property": ["r²SCAN relaxation in a fixed cell for the elastic constants, 9 runs (30 atoms, 48 k-points): from 28 s (3 steps) to 97 s (7 steps) on 16 vCPUs (Intel Xeon), summing to 9.3 min."]}}